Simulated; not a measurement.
{"formula": "SrIn2N2", "space_group": "P6_3/mmc", "property": "band gap", "method": {"name": "HSE06, without phonons or spin–orbit coupling, but for the values that name the coupling", "program": "dft", "known_error": "In our tests on 150 semiconductors to which it gave 1 to 4 eV, HSE06 missed the measured gap by 0.3 eV on average, and was up to about 1 eV too narrow in ionic ones."}, "structure": {"cell": {"a": 3.51, "c": 16.485}, "sites": [["Sr", "2a", 0, 0, 0], ["In", "4f", "1/3", "2/3", 0.1652], ["N", "4f", "1/3", "2/3", 0.6019]], "relaxed_in": "r²SCAN", "starting_structure": "a guess, made by putting other elements into another crystal's structure, and relaxing or resizing it with learned potentials"}, "values": {"band_gap_eV": 1.11, "gap_type": "direct", "valence_top_at": "Γ", "conduction_bottom_at": "Γ", "least_direct_gap_eV": 1.11, "band_gap_with_spin_orbit_eV": 1.11}, "ground_state": {"method": "r²SCAN", "program": "dft", "energy_above_hull_meV_per_atom": 0, "band_gap_eV": 0.62, "magnetic_order": "none"}, "notes_on_the_results": {"notes": ["Spin–orbit coupling doesn't change the gap in r²SCAN on this structure, and so is taken not to change HSE06's."]}, "run_times": {"this_property": ["HSE06 single point (10 atoms, 128 k-points): 14 s on 16 vCPUs (AMD EPYC).", "r²SCAN+SOC single point with band energies (10 atoms, 128 k-points, with a search for the band edges over many further k-points): 11 s on 16 vCPUs (AMD EPYC).", "Together these used 6.7 vCPU-minutes.", "Of these, the runs added for a study of the band edges with spin–orbit coupling (methods run: r²SCAN+SOC) used 2.9 vCPU-minutes.", "A calculation may also rest on runs that weren't added for it."]}}